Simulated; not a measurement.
{"material": "I-42m Cu₂CdGeTe₄(001) on Fm-3m PbS(100)", "family": "junctions of semiconductors and insulators", "design": {"substrate": "PbS", "film": "Cu2CdGeTe4", "fit": 1}, "method": "One abrupt interface between two stoichiometric slabs in vacuum, at 0 K, with the film strained to the substrate. Indices are on the axes of each space group's standard setting. Each crystal was relaxed beforehand in r²SCAN+rVV10 in VASP. The learned potential PET-MAD ranked its faces and endings, and with D3 chose the arrangement, and but for magnetic metals and some other magnets set the film's thinning and inner displacements and each slab's far face, which DFT holds as they are. r²SCAN+rVV10 in our DFT code (PAW, 480 eV, dipole correction) relaxed up to 6 Å on each side of the interface, and the same atoms of each slab alone, for up to three pairs of endings. The values are those of the pair with the highest work of separation less the cost of its two cuts, which is the potential's less what the bare slabs gain in DFT. Band edges are those of the unstrained bulk crystals in HSE06, plus any spin–orbit shift, lined up by the atoms' potentials in each slab's middle, and followed to the interface along any field there. The spin–orbit shifts of PbS and Cu₂CdGeTe₄ are HSE06's own, on that build. They're how far the whole zone's edges move, against the mean potential, when the coupling is turned on.", "check_against_measurements": {"summary": "The valence offsets were compared with published measurements on 103 pairs, whatever face was measured, and the conduction offsets on 40, many of them derived from measured gaps. They were 0.91 and 0.93 eV off (root mean square). Half of the valence offsets were within 0.38 eV, but 19 missed by over 1 eV, and the worst by 3.9 eV. Sorted afterwards, those with a face that is said to be made neutral by a partly filled plane, or with a warning of a field, did no better than predicting no change, and those with a gap of over 6 eV were about 1.2 eV off. The work and the dipole are unchecked. About a fifth of the library was added after this comparison: most of its magnets, ordered alloys and semimetals, every crystal of over 24 atoms, and those with Pr, Nd or a noble gas.", "properties": {"valence offset": {"bar": "missed, with a mean error in a change of 0.92 eV, against a bar of 0.35 and 1.76 for predicting no change", "least_change_taken_as_resolved": "0.95 eV"}, "conduction offset": {"bar": "missed, with a mean error in a change of 0.70 eV, against a bar of 0.35 and 1.42 for predicting no change", "least_change_taken_as_resolved": "0.95 eV"}}}, "known_limit": "Our DFT code often warns that a k-mesh, which is shifted off Γ, lacks the crystal's symmetry. For 107 bulk crystals with that warning, the HSE06 gaps were within 0.1 eV of VASP's. Its effect on the slabs is untested.", "warnings": ["Nothing tests how far the two crystals would react in time, or whether this interface could be grown. Other faces, endings or oxygen contents can give very different values."], "caution": "Some of these results are doubtful; see the notes after them.", "substrate": {"formula": "PbS", "space_group": "Fm-3m", "lattice_lengths_A": [5.944, 5.944, 5.944], "face": "(100)", "cells_in_the_ending": 1, "outer_planes_before_relaxing": "PbS, PbS at 3.0 Å", "on_the_relaxed_bare_face": "each element's outermost atom lies at a depth of 0.0 Å for Pb and 0.0 Å for S", "hse06_gap_eV": 0.3, "r2scan_rvv10_gap_without_spin_orbit_coupling_eV": 0.59, "spin_orbit_coupling_included": true, "bare_ionisation_energy_eV": 4.41, "bare_electron_affinity_eV": 4.1}, "film": {"formula": "Cu2CdGeTe4", "space_group": "I-42m", "lattice_lengths_A": [6.153, 6.153, 11.938], "face": "(001)", "cells_in_the_ending": 1, "outer_planes_before_relaxing": "Cu, Te₂ at 1.3 Å, CdGe at 3.0 Å (the cut goes through a plane of Cu₂, and leaves it partly filled, with Cu)", "on_the_relaxed_bare_face": "each element's outermost atom lies at a depth of 0.0 Å for Cu, 0.1 Å for Te, 1.7 Å for Cd and 1.8 Å for Ge", "note": "The lattice lengths are the unstrained crystal's, and the bare levels the strained film's.", "hse06_gap_eV": 0.45, "r2scan_rvv10_gap_without_spin_orbit_coupling_eV": 0.16, "spin_orbit_coupling_included": true, "bare_ionisation_energy_eV": 4.69, "bare_electron_affinity_eV": 4.24}, "fit": "1 cell of Cu₂CdGeTe₄(001) on 2 of PbS(100), with [100] along [001], in 35.3 Å² and 64 atoms; the film is strained by −3.4% and −3.4% in the plane and +4.5% along its normal", "values": {"valence_offset_eV": null, "conduction_offset_eV": null, "work_of_separation_J_per_m2": 0.59, "shortest_distance_across_A": 2.27, "interface_dipole_eV": null, "alignment": null}, "standard_errors": {}, "definitions": {"valence_offset_eV": "The film's valence edge less the substrate's.", "conduction_offset_eV": "The film's conduction edge less the substrate's.", "work_of_separation_J_per_m2": "The energy to part the interface into two relaxed slabs, with the film still strained.", "shortest_distance_across_A": "The shortest distance between an atom of the substrate and one of the film.", "interface_dipole_eV": "How far joining raises the film's levels against the substrate's, from where a common vacuum level puts them."}, "search": ["the learned potential PET-MAD, with D3's dispersion, relaxed 32 placings, and has a work of separation of 0.55 J/m² for this one", "PbS ends, before relaxing and in one cell of its face, in PbS, PbS at 3.0 Å", "Cu₂CdGeTe₄ ends, before relaxing and in one cell of its face, in Cu, Te₂ at 1.3 Å, CdGe at 3.0 Å (the cut goes through a plane of Cu₂, and leaves it partly filled, with Cu)"], "other_endings": [], "bonding": "shortest distance across 2.27 Å (Cu–S, the film's atom first); contacts within 1.17 times their covalent radii and 0.7 Å of both atoms' shortest: Cu–S 2.8 per nm² at 2.27 Å", "structure": {"cell_A": [[4.203, 4.203, 0.0], [-4.203, 4.203, 0.0], [0.0, 0.0, 60.48]], "symbols": "Pb S Pb S Pb S Pb S Pb S Pb S Pb S Pb S Pb S Pb S Pb S Pb S Pb S Pb S Pb S Pb S Cu Te Te Cd Ge Te Te Cu Cu Te Te Cd Ge Te Te Cu Cu Te Te Cd Ge Te Te Cu Cu Te Te Cd Ge Te Te Cu", "substrate_atoms": 32, "positions_from_the_learned_potential_A": [[-2.1, 6.31, 7.16], [0.01, 0.01, 7.21], [-4.2, 4.2, 9.98], [-2.1, 6.3, 9.94], [2.1, 2.1, 13.09], [0.0, 0.0, 13.09], [0.0, 0.0, 16.06], [2.1, 2.1, 16.06], [2.1, 2.1, 19.04], [0.0, 0.0, 19.04], [0.0, 0.0, 22.01], [-2.1, 6.3, 22.01], [2.1, 2.12, 25.09], [-4.18, 4.2, 25.09], [0.02, 8.36, 27.99], [2.09, 2.21, 27.84], [-2.1, 2.1, 7.16], [0.01, 4.21, 7.21], [0.0, 4.2, 9.98], [-2.1, 2.1, 9.94], [-2.1, 2.1, 13.09], [0.0, 4.2, 13.09], [-0.0, 4.2, 16.06], [-2.1, 2.1, 16.06], [2.1, 6.3, 19.04], [-0.0, 4.2, 19.04], [-0.0, 4.2, 22.01], [-2.1, 2.1, 22.01], [-2.08, 2.09, 25.0], [-0.02, 4.21, 25.11], [0.07, 4.17, 27.94], [2.09, 6.21, 27.91], [-1.39, 6.23, 53.32], [0.42, 2.21, 53.26], [1.0, 6.03, 53.25], [-3.5, 4.12, 51.66], [0.7, 4.12, 51.5], [-1.32, 4.14, 49.85], [2.73, 4.12, 49.86], [-1.4, 2.02, 48.44], [-1.4, 6.23, 48.44], [0.7, 6.34, 47.02], [0.7, 1.91, 47.02], [0.71, 4.12, 45.32], [-3.5, 4.13, 45.32], [2.92, 4.13, 43.62], [-1.51, 4.13, 43.62], [-1.4, 6.23, 42.2], [-1.4, 2.03, 42.2], [0.7, 2.13, 40.78], [0.7, 6.12, 40.78], [-3.5, 4.12, 39.08], [0.7, 4.13, 39.08], [-1.29, 4.13, 37.38], [2.7, 4.13, 37.38], [-1.4, 2.02, 35.96], [-1.4, 6.23, 35.96], [0.7, 6.32, 34.54], [0.69, 1.95, 34.54], [0.64, 4.14, 32.78], [-3.52, 4.14, 32.89], [2.93, 3.89, 31.18], [-1.6, 4.25, 31.14], [-1.67, 1.93, 30.15]], "relaxed_positions_A": [[-2.1, 6.31, 7.16], [0.01, 0.01, 7.21], [-4.2, 4.2, 9.98], [-2.1, 6.3, 9.94], [2.1, 2.1, 13.09], [0.0, 0.0, 13.09], [0.0, 0.0, 16.06], [2.1, 2.1, 16.06], [2.1, 2.1, 19.04], [0.0, 0.0, 19.04], [0.0, 0.0, 22.01], [-2.1, 6.3, 22.01], [2.11, 2.11, 25.08], [-4.19, 4.2, 25.07], [0.04, 8.36, 27.97], [2.08, 2.18, 27.84], [-2.1, 2.1, 7.16], [0.01, 4.21, 7.21], [0.0, 4.2, 9.98], [-2.1, 2.1, 9.94], [-2.1, 2.1, 13.09], [0.0, 4.2, 13.09], [0.0, 4.2, 16.06], [-2.1, 2.1, 16.06], [2.1, 6.3, 19.04], [0.0, 4.2, 19.04], [0.0, 4.2, 22.01], [-2.1, 2.1, 22.01], [-2.08, 2.1, 24.99], [-0.03, 4.2, 25.11], [0.07, 4.17, 27.94], [2.08, 6.24, 27.92], [-1.39, 6.23, 53.3], [0.42, 2.22, 53.24], [1.0, 6.03, 53.24], [-3.5, 4.13, 51.64], [0.7, 4.12, 51.49], [-1.32, 4.15, 49.83], [2.73, 4.12, 49.84], [-1.4, 2.03, 48.42], [-1.41, 6.24, 48.43], [0.7, 6.34, 47.01], [0.7, 1.92, 47.0], [0.71, 4.13, 45.3], [-3.5, 4.13, 45.3], [2.92, 4.13, 43.6], [-1.51, 4.13, 43.61], [-1.4, 6.23, 42.18], [-1.41, 2.03, 42.19], [0.7, 2.14, 40.77], [0.7, 6.12, 40.76], [-3.5, 4.13, 39.06], [0.7, 4.13, 39.06], [-1.29, 4.13, 37.36], [2.7, 4.13, 37.37], [-1.4, 2.03, 35.94], [-1.41, 6.24, 35.95], [0.7, 6.32, 34.54], [0.69, 1.95, 34.54], [0.65, 4.14, 32.78], [-3.53, 4.14, 32.89], [2.94, 3.89, 31.15], [-1.6, 4.25, 31.14], [-1.69, 1.93, 30.14]], "largest_force_eV_per_A": 0.024}, "notes_on_the_results": {"warnings": ["Spin–orbit coupling may close or invert PbS's gap, so its edges may be out by a few tenths of an eV.", "Cu₂CdGeTe₄'s bare levels, and so the dipole, are those of its partly filled plane, and may be far from a real surface's. So may the line-up, where the crystals hardly bond.", "Alone, the slab of Cu₂CdGeTe₄ has rearranged, moving an atom of Cu by 1.3 Å. Its bare levels are that slab's, and the work is measured against it.", "The comparison with measurements had no search of the whole zone, and took every spin–orbit shift from r²SCAN, so it doesn't test how the edges of PbS and Cu₂CdGeTe₄ are found here."], "why_null": "Values of valence_offset_eV, conduction_offset_eV, interface_dipole_eV and alignment that aren't known to be sound are left out."}, "run_times": ["structure search with the learned potential PET-MAD and D3 (64 atoms): 112 s on 16 vCPUs (AMD EPYC).", "r²SCAN+rVV10 potentials and edges of a bulk crystal in our DFT code, 2 runs (2 to 8 atoms): 5 to 7 s each on 16 vCPUs (AMD EPYC).", "HSE06 band edges of a bulk crystal in our DFT code, 2 runs (2 to 8 atoms): 8 to 37 s each on 16 vCPUs (AMD EPYC).", "r²SCAN+rVV10 relaxation of a slab in our DFT code, 3 runs (32 to 64 atoms): 35 to 289 s each on 16 vCPUs (AMD EPYC, Intel Xeon).", "r²SCAN+rVV10 single point of a slab in our DFT code, 3 runs (32 to 64 atoms): 26 to 75 s each on 16 vCPUs (AMD EPYC, Intel Xeon).", "HSE06 band edges of PbS, at listed points and over the zone, in our DFT code (2 atoms): 9 s on 16 vCPUs (AMD EPYC).", "HSE06 band edges of PbS over the zone, without and with spin–orbit coupling, each started from r²SCAN, in our DFT code (2 atoms): 54 s on 16 vCPUs (Intel Xeon).", "HSE06 band edges of Cu₂CdGeTe₄, at listed points and over the zone, in our DFT code (8 atoms): 32 s on 16 vCPUs (AMD EPYC).", "HSE06 band edges of Cu₂CdGeTe₄ over the zone, without and with spin–orbit coupling, each started from r²SCAN, in our DFT code (8 atoms): 765 s on 16 vCPUs (Intel Xeon)."]}